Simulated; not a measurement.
{"material": "Pnna GeAsSe(001) on R-3m MgCN₂(01-12)", "family": "junctions of semiconductors and insulators", "design": {"substrate": "MgCN2", "film": "GeAsSe", "fit": 1}, "method": "One abrupt interface between two stoichiometric slabs in vacuum, at 0 K, with the film strained to the substrate. Indices are on the axes of each space group's standard setting. Each crystal was relaxed beforehand in r²SCAN+rVV10 in VASP. The learned potential PET-MAD ranked its faces and endings, and with D3 chose the arrangement, and but for magnetic metals and some other magnets set the film's thinning and inner displacements and each slab's far face, which DFT holds as they are. r²SCAN+rVV10 in our DFT code (PAW, 480 eV, dipole correction) relaxed up to 6 Å on each side of the interface, and the same atoms of each slab alone, for up to three pairs of endings. The values are those of the pair with the highest work of separation less the cost of its two cuts, which is the potential's less what the bare slabs gain in DFT. Band edges are those of the unstrained bulk crystals in HSE06, plus any spin–orbit shift from r²SCAN in VASP, lined up by the atoms' potentials in each slab's middle, and followed to the interface along any field there.", "check_against_measurements": {"summary": "The valence offsets were compared with published measurements on 103 pairs, whatever face was measured, and the conduction offsets on 40, many of them derived from measured gaps. They were 0.91 and 0.93 eV off (root mean square). Half of the valence offsets were within 0.38 eV, but 19 missed by over 1 eV, and the worst by 3.9 eV. Sorted afterwards, those with a face that is said to be made neutral by a partly filled plane, or with a warning of a field, did no better than predicting no change, and those with a gap of over 6 eV were about 1.2 eV off. The work and the dipole are unchecked. About a fifth of the library was added after this comparison: most of its magnets, ordered alloys and semimetals, every crystal of over 24 atoms, and those with Pr, Nd or a noble gas.", "properties": {"valence offset": {"bar": "missed, with a mean error in a change of 0.92 eV, against a bar of 0.35 and 1.76 for predicting no change", "least_change_taken_as_resolved": "0.95 eV"}, "conduction offset": {"bar": "missed, with a mean error in a change of 0.70 eV, against a bar of 0.35 and 1.42 for predicting no change", "least_change_taken_as_resolved": "0.95 eV"}}}, "known_limit": "Our DFT code often warns that a k-mesh, which is shifted off Γ, lacks the crystal's symmetry. For 107 bulk crystals with that warning, the HSE06 gaps were within 0.1 eV of VASP's. Its effect on the slabs is untested.", "warnings": ["Nothing tests how far the two crystals would react in time, or whether this interface could be grown. Other faces, endings or oxygen contents can give very different values."], "substrate": {"formula": "MgCN2", "space_group": "R-3m", "lattice_lengths_A": [3.243, 3.243, 14.116], "face": "(01-12)", "cells_in_the_ending": 1, "outer_planes_before_relaxing": "N, MgC at 0.5 Å, N at 0.9 Å, N at 2.6 Å", "on_the_relaxed_bare_face": "each element's outermost atom lies at a depth of 0.0 Å for N, 0.3 Å for C and 0.5 Å for Mg", "hse06_gap_eV": 5.03, "r2scan_rvv10_gap_without_spin_orbit_coupling_eV": 4.21, "spin_orbit_coupling_included": false, "bare_ionisation_energy_eV": 6.16, "bare_electron_affinity_eV": 1.13}, "film": {"formula": "GeAsSe", "space_group": "Pnna", "lattice_lengths_A": [5.091, 10.189, 11.843], "face": "(001)", "cells_in_the_ending": 1, "outer_planes_before_relaxing": "As₂Se₂, Ge₃ at 1.6 Å, Ge at 1.8 Å", "on_the_relaxed_bare_face": "each element's outermost atom lies at a depth of 0.0 Å for Se, 0.2 Å for As and 1.5 Å for Ge", "note": "The lattice lengths are the unstrained crystal's, and the bare levels the strained film's.", "hse06_gap_eV": 2.28, "r2scan_rvv10_gap_without_spin_orbit_coupling_eV": 1.83, "spin_orbit_coupling_included": true, "bare_ionisation_energy_eV": 5.96, "bare_electron_affinity_eV": 3.68}, "fit": "1 cell of GeAsSe(001) on 3 of MgCN₂(01-12), with [100] along [01-1-1], in 49.3 Å² and 132 atoms; the film is strained by −0.5% and −4.5% in the plane and +2.5% along its normal", "values": {"valence_offset_eV": 0.22, "conduction_offset_eV": -2.53, "work_of_separation_J_per_m2": 0.28, "shortest_distance_across_A": 3.24, "interface_dipole_eV": 0.02, "alignment": "straddling (type I), with the lower conduction edge in GeAsSe and the higher valence edge in GeAsSe"}, "standard_errors": {}, "definitions": {"valence_offset_eV": "The film's valence edge less the substrate's.", "conduction_offset_eV": "The film's conduction edge less the substrate's.", "work_of_separation_J_per_m2": "The energy to part the interface into two relaxed slabs, with the film still strained.", "shortest_distance_across_A": "The shortest distance between an atom of the substrate and one of the film.", "interface_dipole_eV": "How far joining raises the film's levels against the substrate's, from where a common vacuum level puts them."}, "search": ["the learned potential PET-MAD, with D3's dispersion, relaxed 32 placings, and has a work of separation of 0.25 J/m² for this one", "MgCN₂ ends, before relaxing and in one cell of its face, in N, MgC at 0.5 Å, N at 0.9 Å, N at 2.6 Å", "GeAsSe ends, before relaxing and in one cell of its face, in As₂Se₂, Ge₃ at 1.6 Å, Ge at 1.8 Å"], "other_endings": [], "bonding": "shortest distance across 3.24 Å (As–N, the film's atom first); contacts within 1.17 times their covalent radii and 0.7 Å of both atoms' shortest: none", "structure": {"cell_A": [[0.0, 5.064, 0.0], [-9.729, 0.0, 0.0], [0.0, 0.0, 56.0]], "symbols": "N Mg C N N Mg C N N Mg C N N Mg C N N Mg C N N Mg C N N Mg C N N Mg C N N Mg C N N Mg C N N Mg C N N Mg C N N Mg C N N Mg C N N Mg C N N Mg C N N Mg C N N Mg C N N Mg C N N Mg C N N Mg C N Se Se As As Ge Ge Ge Ge As As Se Se Se Se As As Ge Ge Ge Ge As As Se Se Se Se As As Ge Ge Ge Ge As As Se Se Se Se As As Ge Ge Ge Ge As As Se Se", "substrate_atoms": 84, "positions_from_the_learned_potential_A": [[-4.87, 2.48, 7.6], [-3.24, 3.78, 8.04], [-4.86, 1.31, 7.93], [-4.86, 0.13, 8.29], [-3.24, 3.56, 10.17], [-4.87, 4.95, 10.54], [-6.49, 2.41, 10.59], [-6.49, 1.26, 11.0], [-4.86, 4.58, 12.72], [-6.49, 0.91, 13.17], [-4.86, 3.44, 13.17], [-4.86, 2.3, 13.62], [-3.24, 0.56, 15.33], [-4.86, 1.95, 15.78], [-3.24, 4.48, 15.78], [-6.49, 3.34, 16.23], [-4.86, 1.59, 17.94], [-6.49, 2.99, 18.39], [-4.86, 0.46, 18.39], [-4.86, 4.38, 18.84], [-3.24, 2.65, 20.57], [-4.86, 4.03, 21.01], [-6.49, 1.49, 20.98], [-6.49, 0.34, 21.39], [-4.86, 3.78, 23.26], [-6.48, 0.11, 23.52], [-4.86, 2.6, 23.6], [-4.85, 1.43, 23.92], [-1.62, 2.48, 7.6], [-0.0, 3.78, 8.04], [-1.62, 1.31, 7.93], [-1.62, 0.13, 8.29], [-0.0, 3.56, 10.17], [-1.62, 4.95, 10.54], [-3.24, 2.41, 10.59], [-3.24, 1.26, 11.0], [-1.62, 4.58, 12.72], [-3.24, 0.91, 13.17], [-1.62, 3.44, 13.17], [-1.62, 2.3, 13.62], [-0.0, 0.56, 15.33], [-1.62, 1.95, 15.78], [-0.0, 4.48, 15.78], [-3.24, 3.34, 16.23], [-1.62, 1.59, 17.94], [-3.24, 2.99, 18.39], [-1.62, 0.46, 18.39], [-1.62, 4.38, 18.84], [-9.73, 2.64, 20.57], [-1.62, 4.03, 21.02], [-3.24, 1.5, 20.97], [-3.24, 0.35, 21.37], [-1.63, 3.78, 23.26], [-3.23, 0.12, 23.5], [-1.62, 2.59, 23.6], [-1.62, 1.42, 23.9], [-8.11, 2.48, 7.6], [-6.49, 3.78, 8.04], [-8.11, 1.31, 7.93], [-8.11, 0.13, 8.29], [-6.49, 3.56, 10.17], [-8.11, 4.95, 10.54], [-0.0, 2.41, 10.59], [-0.0, 1.26, 11.0], [-8.11, 4.58, 12.72], [0.0, 0.91, 13.17], [-8.11, 3.44, 13.17], [-8.11, 2.3, 13.62], [-6.49, 0.56, 15.33], [-8.11, 1.95, 15.78], [-6.49, 4.48, 15.78], [-9.73, 3.34, 16.23], [-8.11, 1.59, 17.94], [0.0, 2.99, 18.39], [-8.11, 0.46, 18.39], [-8.11, 4.38, 18.84], [-6.48, 2.64, 20.57], [-8.11, 4.02, 21.02], [-9.72, 1.49, 20.98], [-9.72, 0.34, 21.39], [-8.1, 3.75, 23.28], [-0.01, 0.1, 23.54], [-8.1, 2.57, 23.62], [-8.1, 1.4, 23.95], [-0.28, 2.39, 48.4], [-3.3, 0.52, 48.4], [-5.81, 3.09, 48.18], [-7.5, 4.88, 48.17], [-1.79, 1.45, 46.87], [-4.23, 4.2, 46.71], [-9.08, 3.77, 46.72], [-6.65, 1.46, 46.55], [-2.64, 3.1, 45.26], [-0.93, 4.88, 45.26], [-8.17, 2.38, 45.03], [-5.13, 0.54, 45.03], [-5.14, 3.08, 42.3], [-8.17, 4.89, 42.3], [-0.93, 2.33, 42.09], [-2.65, 0.56, 42.09], [-6.65, 3.99, 40.75], [-9.07, 1.24, 40.63], [-4.23, 1.67, 40.62], [-1.79, 3.98, 40.47], [-7.52, 2.35, 39.15], [-5.8, 0.56, 39.14], [-3.31, 3.06, 38.94], [-0.27, 4.92, 38.94], [-0.28, 2.38, 36.23], [-3.31, 0.52, 36.22], [-5.8, 3.09, 36.02], [-7.51, 4.88, 36.02], [-1.79, 1.45, 34.69], [-4.23, 4.2, 34.54], [-9.08, 3.77, 34.54], [-6.65, 1.45, 34.4], [-2.65, 3.09, 33.07], [-0.93, 4.87, 33.08], [-8.17, 2.36, 32.87], [-5.13, 0.55, 32.86], [-5.09, 3.04, 30.13], [-8.19, 4.91, 30.19], [-0.97, 2.31, 29.89], [-2.66, 0.52, 29.86], [-6.67, 3.97, 28.67], [-9.08, 1.22, 28.47], [-4.24, 1.64, 28.41], [-1.8, 3.94, 28.26], [-7.52, 2.36, 27.02], [-5.87, 0.53, 27.02], [-3.28, 3.0, 26.72], [-0.21, 4.84, 26.79]], "relaxed_positions_A": [[-4.87, 2.48, 7.6], [-3.24, 3.78, 8.04], [-4.86, 1.31, 7.93], [-4.86, 0.13, 8.29], [-3.24, 3.56, 10.17], [-4.87, 4.95, 10.54], [-6.49, 2.41, 10.59], [-6.49, 1.26, 11.0], [-4.86, 4.58, 12.72], [-6.49, 0.91, 13.17], [-4.86, 3.44, 13.17], [-4.86, 2.3, 13.62], [-3.24, 0.56, 15.33], [-4.86, 1.95, 15.78], [-3.24, 4.48, 15.78], [-6.49, 3.34, 16.23], [-4.86, 1.59, 17.94], [-6.49, 2.99, 18.39], [-4.86, 0.46, 18.39], [-4.86, 4.38, 18.84], [-3.24, 2.66, 20.57], [-4.86, 4.03, 21.01], [-6.49, 1.5, 20.98], [-6.49, 0.35, 21.39], [-4.86, 3.79, 23.27], [-6.48, 0.12, 23.52], [-4.86, 2.61, 23.62], [-4.86, 1.44, 23.96], [-1.62, 2.48, 7.6], [-0.0, 3.78, 8.04], [-1.62, 1.31, 7.93], [-1.62, 0.13, 8.29], [-0.0, 3.56, 10.17], [-1.62, 4.95, 10.54], [-3.24, 2.41, 10.59], [-3.24, 1.26, 11.0], [-1.62, 4.58, 12.72], [-3.24, 0.91, 13.17], [-1.62, 3.44, 13.17], [-1.62, 2.3, 13.62], [0.0, 0.56, 15.33], [-1.62, 1.95, 15.78], [0.0, 4.48, 15.78], [-3.24, 3.34, 16.23], [-1.62, 1.59, 17.94], [-3.24, 2.99, 18.39], [-1.62, 0.46, 18.39], [-1.62, 4.38, 18.84], [-9.73, 2.65, 20.58], [-1.62, 4.03, 21.02], [-3.24, 1.5, 20.98], [-3.25, 0.35, 21.38], [-1.63, 3.8, 23.27], [-3.24, 0.14, 23.51], [-1.62, 2.6, 23.61], [-1.62, 1.43, 23.92], [-8.11, 2.48, 7.6], [-6.49, 3.78, 8.04], [-8.11, 1.31, 7.93], [-8.11, 0.13, 8.29], [-6.49, 3.56, 10.17], [-8.11, 4.95, 10.54], [-0.0, 2.41, 10.59], [-0.0, 1.26, 11.0], [-8.11, 4.58, 12.72], [0.0, 0.91, 13.17], [-8.11, 3.44, 13.17], [-8.11, 2.3, 13.62], [-6.49, 0.56, 15.33], [-8.11, 1.95, 15.78], [-6.49, 4.48, 15.78], [-9.73, 3.34, 16.23], [-8.11, 1.59, 17.94], [0.0, 2.99, 18.39], [-8.11, 0.46, 18.39], [-8.11, 4.38, 18.84], [-6.48, 2.65, 20.57], [-8.11, 4.02, 21.02], [-9.72, 1.49, 20.99], [-9.72, 0.35, 21.4], [-8.1, 3.76, 23.29], [-0.01, 0.12, 23.53], [-8.11, 2.58, 23.64], [-8.11, 1.41, 23.97], [-0.28, 2.37, 48.37], [-3.31, 0.5, 48.37], [-5.81, 3.08, 48.15], [-7.5, 4.87, 48.15], [-1.79, 1.44, 46.85], [-4.23, 4.18, 46.69], [-9.08, 3.76, 46.69], [-6.65, 1.44, 46.52], [-2.65, 3.08, 45.23], [-0.93, 4.86, 45.24], [-8.18, 2.36, 45.0], [-5.13, 0.52, 45.0], [-5.14, 3.06, 42.27], [-8.17, 4.87, 42.27], [-0.94, 2.32, 42.06], [-2.65, 0.55, 42.06], [-6.65, 3.97, 40.73], [-9.07, 1.22, 40.6], [-4.23, 1.65, 40.59], [-1.79, 3.96, 40.45], [-7.52, 2.33, 39.12], [-5.8, 0.55, 39.11], [-3.31, 3.04, 38.91], [-0.28, 4.9, 38.91], [-0.28, 2.37, 36.2], [-3.31, 0.5, 36.2], [-5.8, 3.08, 35.99], [-7.51, 4.86, 35.99], [-1.79, 1.43, 34.67], [-4.23, 4.18, 34.51], [-9.08, 3.75, 34.52], [-6.65, 1.44, 34.38], [-2.65, 3.08, 33.05], [-0.94, 4.85, 33.05], [-8.18, 2.34, 32.84], [-5.13, 0.53, 32.84], [-5.09, 3.02, 30.12], [-8.2, 4.91, 30.17], [-0.97, 2.31, 29.88], [-2.65, 0.52, 29.85], [-6.67, 3.96, 28.66], [-9.07, 1.24, 28.45], [-4.24, 1.62, 28.4], [-1.8, 3.94, 28.24], [-7.5, 2.36, 27.01], [-5.86, 0.52, 27.0], [-3.3, 3.0, 26.71], [-0.2, 4.85, 26.78]], "largest_force_eV_per_A": 0.044}, "run_times": ["structure search with the learned potential PET-MAD and D3 (132 atoms): 616 s on 16 vCPUs (AMD EPYC).", "r²SCAN+rVV10 potentials and edges of a bulk crystal in our DFT code, 2 runs (4 to 24 atoms): 4 to 32 s each on 16 vCPUs (AMD EPYC, Intel Xeon).", "HSE06 band edges of a bulk crystal in our DFT code (4 atoms): 6 s on 16 vCPUs (AMD EPYC).", "HSE06 band edges of a bulk crystal in our DFT code (24 atoms): 33 s on 60 vCPUs (Intel Xeon).", "r²SCAN+rVV10 relaxation of a slab in our DFT code, 3 runs (48 to 132 atoms): 74 to 291 s each on 16 vCPUs (Intel Xeon).", "r²SCAN+rVV10 single point of a slab in our DFT code, 3 runs (48 to 132 atoms): 30 to 118 s each on 16 vCPUs (Intel Xeon)."]}